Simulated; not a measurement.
{"formula": "Ta2MoTe6", "space_group": "Cm", "property": "orbital make-up of the electronic states", "method": {"name": "r²SCAN+rVV10, with Löwdin's projections of the states", "program": "our DFT code", "known_error": "In our tests on 61 crystals, our DFT code and VASP agreed within 0.05 eV on a centre and 1 point on a share nine times in ten, but another choice of orbitals often changes a share by 10 to 60% of itself, and typically moves a centre by 0.1 eV, or by 0.3 for an early metal's d and 0.7 for a metal's p."}, "notes": ["Our DFT code projects the states on free atoms' orbitals, made orthogonal by Löwdin's method, and our own script averages over energy, so counts and shares are approximate.", "A shell's centre is the mean energy of the middle 80% of its filled states, over all its element's atoms, and its marks are the means around their 10% and 90% points. Its count includes its share of the bonds, so a formally empty shell has one too.", "Energies are from the Fermi level, and states are counted down to −17 eV. A shell may have gaps between its marks, so its centre is a mean and needn't be a level. Weight in a distant band can pull a mark far out, and the centre too.", "Densities of states are of both spins, and are converged to about 5%, except beside narrow peaks and in dips. Those at the Fermi level are averaged over about 0.1 eV, so beside a steep edge they take in its tail.", "The rest of the states lies in shells that aren't named, such as most elements' outer s, or in no orbital, as between the atoms. Most metals' empty p shells aren't projected on, so their neighbours' counts and shares take in part of that weight.", "These states are calculated without spin–orbit coupling, which would split Ta 5d and Te 5p."], "caution": "The crystal's structure or ground state is in some doubt; see the notes after the results.", "structure": {"cell": {"a": 6.321, "b": 10.95, "c": 7.252, "beta": 106.9}, "sites": [["Ta", "4b", 0, 0.1668, 0], ["Mo", "2a", 0.5025, 0, -0.0001], ["Te", "2a", 0.0862, 0, 0.7408], ["Te", "2a", 0.2582, 0, 0.2579], ["Te", "4b", 0.0784, 0.3354, 0.7398], ["Te", "4b", 0.2518, 0.3354, 0.2595]], "relaxed_in": "r²SCAN+rVV10", "starting_structure": "a guess, made by putting other elements into another crystal's structure, and relaxing or resizing it with learned potentials"}, "values": {"filled_shells": {"Ta 5d": {"electrons_per_atom": 4.1, "centre_eV": -2.32, "lower_mark_eV": null, "upper_mark_eV": -0.3}, "Mo 4d": {"electrons_per_atom": 5.4, "centre_eV": -2.15, "lower_mark_eV": -5.8, "upper_mark_eV": -0.3}, "Te 5s": {"electrons_per_atom": 1.8, "centre_eV": -11.2, "lower_mark_eV": -12.2, "upper_mark_eV": -7.1}, "Te 5p": {"electrons_per_atom": 4.2, "centre_eV": -2.88, "lower_mark_eV": -5.0, "upper_mark_eV": -0.9}}, "states_at_the_fermi_level_per_eV_per_atom": 0.55, "mean_states_per_eV_per_atom_in_ranges_from_the_fermi_level": {"−1.5 to 0 eV": 0.84, "−0.3 to 0 eV": 0.71, "0 to 0.3 eV": 0.54, "0 to 1.5 eV": 0.17}, "shares_at_the_fermi_level_percent": {"Ta 5d": 44, "Mo 4d": 26, "Te 5p": 25, "Te 5s": 1, "the rest": 4}, "states_at_the_fermi_level_per_eV_per_atom_of_its_element": {"Ta 5d": 1.08, "Mo 4d": 1.28, "Te 5s": 0.012, "Te 5p": 0.21}}, "ground_state": {"method": "r²SCAN+rVV10", "program": "our DFT code", "energy_above_hull_meV_per_atom": 25, "magnetic_order": "antiferromagnetic"}, "notes_on_the_results": {"notes": ["Part of Ta 5d lies far down, among the s bands, which pull its lower mark down to −7.1 eV, so that isn't given as a value.", "Within 1.5 eV of the Fermi level the density of states, per eV and atom and averaged over about 0.1 eV, is highest (1.42) at the lower end of that range. Unaveraged, it is under 0.002, as in a gap or a very light band, from about +0.62 to +1.32 eV.", "The remaining notes are on the crystal's structure and ground state.", "Learned potentials relaxed some other structures of this formula and put them higher, and DFT didn't calculate them, so one may still be lower.", "Only some starts reach its moments, and DFT often gives such a metal moments that the real one lacks, so this one's may not be real.", "In its magnetic order, a distortion shifts atoms by up to 0.01 Å, which is averaged out in the structure that is given."]}, "run_times": {"this_property": ["Our DFT code, r²SCAN+rVV10 single point with density of states (18 atoms, 120 k-points, 693-point k-mesh for the density of states, spin-polarised): 12 min on 16 vCPUs (Intel Xeon)."]}}